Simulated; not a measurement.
{"formula": "SrRh6Ge3Si", "space_group": "P-6m2", "property": "orbital make-up of the electronic states", "method": {"name": "r²SCAN, with Löwdin's projections of the states", "program": "our DFT code", "known_error": "In our tests on 61 crystals, our DFT code and VASP agreed within 0.05 eV on a centre and 1 point on a share nine times in ten, but another choice of orbitals often changes a share by 10 to 60% of itself, and typically moves a centre by 0.1 eV, or by 0.3 for an early metal's d and 0.7 for a metal's p."}, "notes": ["Our DFT code projects the states on free atoms' orbitals, made orthogonal by Löwdin's method, and our own script averages over energy, so counts and shares are approximate.", "A shell's centre is the mean energy of the middle 80% of its filled states, over all its element's atoms, and its marks are the means around their 10% and 90% points. Its count includes its share of the bonds, so a formally empty shell has one too.", "Energies are from the Fermi level, and states are counted down to −12 eV, or −17 for Ge 4s, Ge 4p and Si 3p. A shell may have gaps between its marks, so its centre is a mean and needn't be a level. Weight in a distant band can pull a mark far out, and the centre too.", "Densities of states are of both spins, and are converged to about 5%, except beside narrow peaks and in dips. Those at the Fermi level are averaged over about 0.1 eV, so beside a steep edge they take in its tail.", "The rest of the states lies in shells that aren't named, such as most elements' outer s, or in no orbital, as between the atoms. Most metals' empty p shells aren't projected on, so their neighbours' counts and shares take in part of that weight.", "The empty d shell of Sr is projected on for the shares, and not for the counts.", "The d shell of Sr is wide enough to take in part of the neighbours' states, so its weight at the Fermi level can be too high."], "structure": {"cell": {"a": 7.15, "c": 3.833}, "sites": [["Sr", "1a", 0, 0, 0], ["Rh", "3j", 0.5307, 0.4693, 0], ["Rh", "3k", 0.2049, 0.7951, 0.5], ["Ge", "3k", 0.8005, 0.1995, 0.5], ["Si", "1c", "1/3", "2/3", 0]], "relaxed_in": "r²SCAN", "starting_structure": "a guess, made by putting other elements into another crystal's structure, and relaxing or resizing it with learned potentials"}, "values": {"filled_shells": {"Rh 4d": {"electrons_per_atom": 8.4, "centre_eV": -2.61, "lower_mark_eV": -5.0, "upper_mark_eV": -0.9}, "Ge 4s": {"electrons_per_atom": 1.4, "centre_eV": -9.14, "lower_mark_eV": -11.2, "upper_mark_eV": -4.2}, "Ge 4p": {"electrons_per_atom": 2.7, "centre_eV": -3.74, "lower_mark_eV": -6.5, "upper_mark_eV": -1.2}, "Si 3p": {"electrons_per_atom": 2.6, "centre_eV": -4.54, "lower_mark_eV": -5.9, "upper_mark_eV": -1.7}}, "states_at_the_fermi_level_per_eV_per_atom": 0.39, "mean_states_per_eV_per_atom_in_ranges_from_the_fermi_level": {"−1.5 to 0 eV": 0.97, "−0.3 to 0 eV": 0.42, "0 to 0.3 eV": 0.34, "0 to 1.5 eV": 0.34}, "shares_at_the_fermi_level_percent": {"Rh 4d": 74, "Ge 4p": 10, "Sr 4d": 5, "Ge 4s": 3, "Si 3p": 3, "the rest": 6}, "states_at_the_fermi_level_per_eV_per_atom_of_its_element": {"Sr 4d": 0.2, "Rh 4d": 0.54, "Ge 4s": 0.039, "Ge 4p": 0.15, "Si 3p": 0.11}}, "ground_state": {"method": "r²SCAN", "program": "our DFT code", "energy_above_hull_meV_per_atom": 0, "magnetic_order": "none"}, "notes_on_the_results": {"notes": ["Within 1.5 eV of the Fermi level the density of states, per eV and atom and averaged over about 0.1 eV, is highest (1.89) at −1.30 eV. It stays above half of that from −2.18 to −0.78 eV, which reaches beyond those 1.5 eV. Within 1.5 eV of the Fermi level it is lowest (0.26) at +1.35 eV."]}, "run_times": {"this_property": ["Our DFT code, r²SCAN single point with density of states, 2 runs (11 atoms, 324 k-points, 2,057-point k-mesh for the density of states): 31 to 32 s each on 16 vCPUs (AMD EPYC).", "Of these, the runs added for the analysis of the shells (methods run: r²SCAN) used 8.3 vCPU-minutes.", "Of these, the runs added for the analysis of the Fermi level (methods run: r²SCAN) used 8.5 vCPU-minutes.", "A calculation may also rest on runs that weren't added for it."]}}